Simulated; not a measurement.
{"material": "P2₁/m Bi₂In₄S₉(001) on R3c BiAlO₃(11-20)", "family": "junctions of semiconductors and insulators", "design": {"substrate": "BiAlO3", "film": "Bi2In4S9", "fit": 1}, "method": "One abrupt interface between two stoichiometric slabs in vacuum, at 0 K, with the film strained to the substrate. Indices are on the axes of each space group's standard setting. Each crystal was relaxed beforehand in r²SCAN+rVV10 in VASP. The learned potential PET-MAD ranked its faces and endings, and with D3 chose the arrangement, and but for magnetic metals and some other magnets set the film's thinning and inner displacements and each slab's far face, which DFT holds as they are. r²SCAN+rVV10 in our DFT code (PAW, 480 eV, dipole correction) relaxed up to 6 Å on each side of the interface, and the same atoms of each slab alone, for up to three pairs of endings. The values are those of the pair with the highest work of separation less the cost of its two cuts, which is the potential's less what the bare slabs gain in DFT. That pair's bare substrate is then looked up in a table, made once beforehand, of the slabs that this library's calculations relaxed for the same cut of that face. The lowest in the same cell and on the same k-mesh is taken, unless one on another mesh, or in a smaller cell that tiles this one, is clearly lower. Any with more paired anions is passed over. The table's slab is run as it stands, in this cell and on this k-mesh, and here it's 0.22 J/m² lower than the search's own. So the work of separation, the substrate's bare levels and the dipole are that slab's. The bare film is the search's own, and may not be its lowest. The field that carries the joined cell's band edges to the interface is still fitted with the search's own slab. Band edges are those of the unstrained bulk crystals in HSE06, plus any spin–orbit shift, lined up by the atoms' potentials in each slab's middle, and followed to the interface along any field there. The spin–orbit shifts of BiAlO₃ and Bi₂In₄S₉ are HSE06's own, on that build. They're how far the whole zone's edges move, against the mean potential, when the coupling is turned on.", "check_against_measurements": {"summary": "The valence offsets were compared with published measurements on 103 pairs, whatever face was measured, and the conduction offsets on 40, many of them derived from measured gaps. They were 0.91 and 0.93 eV off (root mean square). Half of the valence offsets were within 0.38 eV, but 19 missed by over 1 eV, and the worst by 3.9 eV. Sorted afterwards, those with a face that is said to be made neutral by a partly filled plane, or with a warning of a field, did no better than predicting no change, and those with a gap of over 6 eV were about 1.2 eV off. The work and the dipole are unchecked. About a fifth of the library was added after this comparison: most of its magnets, ordered alloys and semimetals, every crystal of over 24 atoms, and those with Pr, Nd or a noble gas.", "properties": {"valence offset": {"bar": "missed, with a mean error in a change of 0.92 eV, against a bar of 0.35 and 1.76 for predicting no change", "least_change_taken_as_resolved": "0.95 eV"}, "conduction offset": {"bar": "missed, with a mean error in a change of 0.70 eV, against a bar of 0.35 and 1.42 for predicting no change", "least_change_taken_as_resolved": "0.95 eV"}}}, "known_limit": "Our DFT code often warns that a k-mesh, which is shifted off Γ, lacks the crystal's symmetry. For 107 bulk crystals with that warning, the HSE06 gaps were within 0.1 eV of VASP's. Its effect on the slabs is untested.", "warnings": ["Only those faces of Bi₂In₄S₉ that have small cells were tried, so it may have one of lower energy.", "Nothing tests how far the two crystals would react in time, or whether this interface could be grown. Other faces, endings or oxygen contents can give very different values."], "caution": "Some of these results are doubtful; see the notes after them.", "substrate": {"formula": "BiAlO3", "space_group": "R3c", "lattice_lengths_A": [5.351, 5.351, 13.242], "face": "(11-20)", "cells_in_the_ending": 1, "outer_planes_before_relaxing": "O₂, Bi₂Al₂O at 1.4 Å, O at 1.7 Å, O₄ at 2.8 Å (the cut goes through a plane of O₄, and leaves it partly filled, with O₂)", "on_the_relaxed_bare_face": "each element's outermost atom lies at a depth of 0.0 Å for Bi, 0.6 Å for O and 2.0 Å for Al", "hse06_gap_eV": 3.56, "r2scan_rvv10_gap_without_spin_orbit_coupling_eV": 3.33, "spin_orbit_coupling_included": true, "bare_ionisation_energy_eV": 6.52, "bare_electron_affinity_eV": 2.97}, "film": {"formula": "Bi2In4S9", "space_group": "P2_1/m", "lattice_lengths_A": [11.127, 3.925, 16.244], "face": "(001)", "cells_in_the_ending": 1, "outer_planes_before_relaxing": "S, BiS at 0.4 Å, In at 0.8 Å, S at 1.8 Å", "on_the_relaxed_bare_face": "each element's outermost atom lies at a depth of 0.0 Å for S, 0.9 Å for In and 1.6 Å for Bi", "note": "The lattice lengths are the unstrained crystal's, and the bare levels the strained film's.", "hse06_gap_eV": 2.17, "r2scan_rvv10_gap_without_spin_orbit_coupling_eV": 2.06, "spin_orbit_coupling_included": true, "bare_ionisation_energy_eV": 6.38, "bare_electron_affinity_eV": 4.21}, "fit": "2 cells of Bi₂In₄S₉(001) on 2 of BiAlO₃(11-20), with [010] along [2-201], in 81.8 Å² and 260 atoms; the film is strained by −2.7% and −3.7% in the plane and +2.9% along its normal", "values": {"valence_offset_eV": 0.84, "conduction_offset_eV": -0.54, "work_of_separation_J_per_m2": null, "shortest_distance_across_A": 2.14, "interface_dipole_eV": 0.7, "alignment": "straddling (type I), with the lower conduction edge in Bi₂In₄S₉ and the higher valence edge in Bi₂In₄S₉"}, "standard_errors": {}, "definitions": {"valence_offset_eV": "The film's valence edge less the substrate's.", "conduction_offset_eV": "The film's conduction edge less the substrate's.", "work_of_separation_J_per_m2": "The energy to part the interface into two relaxed slabs, with the film still strained.", "shortest_distance_across_A": "The shortest distance between an atom of the substrate and one of the film.", "interface_dipole_eV": "How far joining raises the film's levels against the substrate's, from where a common vacuum level puts them."}, "search": ["BiAlO₃ ends, before relaxing and in one cell of its face, in O₂, Bi₂Al₂O at 1.4 Å, O at 1.7 Å, O₄ at 2.8 Å (the cut goes through a plane of O₄, and leaves it partly filled, with O₂)", "Bi₂In₄S₉ ends, before relaxing and in one cell of its face, in S, BiS at 0.4 Å, In at 0.8 Å, S at 1.8 Å"], "other_endings": ["with BiAlO₃ ending in O₂, Bi₂Al₂O at 1.4 Å, O at 1.6 Å, O₄ at 2.7 Å (the cut goes through a plane of O₄, and leaves it partly filled, with O₂), the search's own cells rank 0.10 J/m² behind in the same DFT, and that pair was taken no further", "with BiAlO₃ ending in O₂, Bi₂Al₂O at 1.4 Å, O at 1.6 Å, O₄ at 2.7 Å (the cut goes through a plane of O₄, and leaves it partly filled, with O₂) and Bi₂In₄S₉ ending in Bi, InS₂ at 0.3 Å, S at 0.7 Å, S at 2.6 Å, the search's own cells rank 0.30 J/m² behind in the same DFT, and that pair was taken no further"], "bonding": "shortest distance across 2.14 Å (In–O, the film's atom first); contacts within 1.17 times their covalent radii and 0.7 Å of both atoms' shortest: In–O 2.4 per nm² at 2.14–2.15 Å, Bi–O 2.4 per nm² at 2.34–2.44 Å, S–Bi 3.7 per nm² at 2.72–2.77 Å", "structure": {"cell_A": [[0.073, 7.593, 0.0], [-10.776, 0.0, 0.0], [0.0, 0.0, 64.8]], "symbols": "O O O Bi Bi Al Al O O O O O O Bi Bi Al Al O O O O O O Bi Bi Al Al O O O O O O Bi Bi Al Al O O O O O O Bi Bi Al Al O O O O O O Bi Bi Al Al O O O O O O Bi Bi Al Al O O O O O O Bi Bi Al Al O O O O O O Bi Bi Al Al O O O O O O Bi Bi Al Al O O O O O O Bi Bi Al Al O O O O O O Bi Bi Al Al O O O O O O Bi Bi Al Al O O O O O O Bi Bi Al Al O O O S S Bi In S In S S S In Bi S S In S S In S S Bi In S S S In S In Bi S S S S Bi In S In S S S In Bi S S In S S In S S Bi In S S S In S In Bi S S S S Bi In S In S S S In Bi S S In S S In S S Bi In S S S In S In Bi S S S S Bi In S In S S S In Bi S S In S S In S S Bi In S S S In S In Bi S S", "substrate_atoms": 140, "positions_from_the_learned_potential_A": [[-3.87, 5.85, 6.71], [-3.3, 2.39, 6.53], [-2.07, 0.11, 7.39], [-5.22, 0.0, 7.77], [-4.5, 3.89, 7.32], [-2.49, 6.04, 7.97], [-2.37, 1.84, 7.92], [-2.56, 4.23, 8.23], [-0.86, 1.93, 8.91], [-3.69, 6.45, 9.24], [-0.87, 6.17, 9.03], [-3.57, 1.91, 9.28], [-4.83, 4.07, 10.23], [-2.62, 3.93, 10.53], [-2.71, 0.22, 10.67], [-5.13, 2.15, 10.4], [-5.05, 5.93, 10.48], [-4.99, 0.29, 10.83], [-3.47, 5.86, 11.72], [-0.99, 2.4, 11.78], [-3.66, 2.33, 11.88], [-0.77, 5.86, 12.0], [-2.24, 0.26, 12.98], [-5.33, 0.04, 13.19], [-5.29, 3.84, 13.19], [-2.33, 5.91, 13.19], [-2.36, 2.12, 13.19], [-2.2, 4.06, 13.4], [-0.81, 2.07, 14.38], [-3.68, 6.17, 14.46], [-0.98, 6.17, 14.59], [-3.5, 2.07, 14.68], [-4.89, 4.06, 15.65], [-2.59, 3.84, 15.87], [-2.63, 0.04, 15.87], [-5.06, 2.12, 15.87], [-5.02, 5.91, 15.87], [-4.93, 0.26, 16.08], [-3.46, 5.86, 17.05], [-1.02, 2.37, 17.14], [-3.71, 2.37, 17.27], [-0.77, 5.86, 17.35], [-2.24, 0.26, 18.33], [-5.33, 0.04, 18.54], [-5.29, 3.84, 18.54], [-2.33, 5.91, 18.54], [-2.36, 2.12, 18.54], [-2.2, 4.06, 18.76], [-0.86, 2.08, 19.79], [-3.66, 6.13, 19.82], [-0.98, 6.15, 19.96], [-3.55, 2.08, 19.99], [-4.92, 4.08, 21.0], [-2.67, 3.95, 21.09], [-2.69, 0.15, 21.14], [-5.07, 2.11, 21.31], [-5.05, 5.97, 21.32], [-4.89, 0.26, 21.45], [-3.46, 5.76, 22.37], [-0.79, 2.21, 22.71], [-3.66, 2.48, 22.55], [-0.64, 5.92, 22.84], [-2.52, 0.28, 23.51], [-4.3, 0.26, 24.76], [-5.34, 3.99, 23.97], [-2.25, 5.84, 23.67], [-2.31, 2.25, 23.67], [-1.97, 4.05, 23.97], [-3.06, 6.13, 25.27], [-3.1, 1.98, 25.3], [-9.26, 5.85, 6.71], [-8.69, 2.39, 6.53], [-7.46, 0.11, 7.39], [-10.6, 0.0, 7.77], [-9.89, 3.89, 7.32], [-7.88, 6.04, 7.97], [-7.76, 1.84, 7.92], [-7.94, 4.23, 8.23], [-6.25, 1.93, 8.91], [-9.08, 6.45, 9.24], [-6.26, 6.17, 9.03], [-8.95, 1.91, 9.28], [-10.22, 4.07, 10.23], [-8.01, 3.93, 10.53], [-8.09, 0.22, 10.67], [-10.52, 2.15, 10.4], [-10.44, 5.93, 10.48], [-10.37, 0.29, 10.83], [-8.86, 5.86, 11.72], [-6.38, 2.4, 11.78], [-9.05, 2.33, 11.88], [-6.16, 5.86, 12.0], [-7.62, 0.26, 12.98], [-10.71, 0.04, 13.19], [-10.68, 3.84, 13.19], [-7.72, 5.91, 13.19], [-7.75, 2.12, 13.19], [-7.59, 4.06, 13.4], [-6.19, 2.07, 14.38], [-9.06, 6.17, 14.46], [-6.37, 6.17, 14.59], [-8.89, 2.07, 14.68], [-10.28, 4.06, 15.65], [-7.98, 3.84, 15.87], [-8.02, 0.04, 15.87], [-10.45, 2.12, 15.87], [-10.41, 5.91, 15.87], [-10.32, 0.26, 16.08], [-8.85, 5.86, 17.05], [-6.41, 2.37, 17.14], [-9.1, 2.37, 17.27], [-6.16, 5.86, 17.35], [-7.62, 0.26, 18.33], [-10.71, 0.04, 18.54], [-10.68, 3.84, 18.54], [-7.72, 5.91, 18.54], [-7.75, 2.12, 18.54], [-7.59, 4.06, 18.76], [-6.25, 2.07, 19.82], [-9.06, 6.13, 19.78], [-6.37, 6.17, 19.99], [-8.96, 2.11, 19.93], [-10.29, 4.07, 21.05], [-8.01, 3.92, 21.08], [-8.02, 0.14, 21.15], [-10.43, 2.11, 21.23], [-10.4, 5.96, 21.23], [-10.24, 0.25, 21.36], [-8.77, 5.81, 22.29], [-6.21, 2.34, 22.81], [-8.94, 2.36, 22.42], [-6.06, 5.75, 22.92], [-7.79, 0.24, 23.61], [-10.13, 0.24, 24.1], [-10.5, 4.03, 23.88], [-7.72, 5.91, 23.77], [-7.79, 2.14, 23.78], [-7.48, 4.04, 24.21], [-9.09, 6.04, 24.96], [-9.1, 2.01, 25.03], [-5.59, 5.94, 58.27], [-9.84, 4.07, 57.77], [-7.45, 4.05, 56.71], [-4.09, 4.04, 57.39], [-2.32, 5.94, 57.11], [-10.63, 5.97, 56.19], [-8.26, 5.96, 55.01], [-4.71, 4.02, 54.91], [-0.8, 4.09, 54.55], [-3.05, 5.9, 54.49], [-7.77, 4.06, 52.37], [-2.65, 5.97, 52.02], [-5.93, 5.94, 51.97], [-0.99, 4.06, 51.97], [-9.85, 5.95, 51.53], [-7.78, 4.04, 49.74], [-5.87, 5.93, 49.3], [-0.92, 4.05, 49.3], [-4.21, 4.02, 49.24], [-9.86, 5.93, 48.89], [-3.0, 4.06, 47.13], [-6.97, 5.95, 47.02], [-1.67, 5.95, 46.29], [-9.57, 4.03, 45.39], [-6.98, 4.05, 45.35], [-4.46, 4.04, 44.99], [-3.03, 5.95, 43.91], [-9.81, 5.92, 43.54], [-7.18, 5.95, 43.42], [-1.51, 4.06, 43.01], [-4.17, 5.93, 41.59], [-9.28, 4.03, 41.17], [-6.66, 4.07, 41.06], [-2.66, 4.04, 40.68], [-1.23, 5.95, 39.6], [-9.47, 5.94, 39.24], [-6.89, 5.95, 39.2], [-4.01, 4.04, 38.3], [-9.49, 4.04, 37.57], [-2.67, 5.93, 37.46], [-6.6, 4.06, 35.7], [-1.47, 5.97, 35.35], [-4.76, 5.94, 35.29], [-10.58, 4.06, 35.29], [-8.67, 5.95, 34.86], [-6.61, 4.04, 33.06], [-4.69, 5.93, 32.62], [-10.52, 4.05, 32.62], [-3.03, 4.02, 32.57], [-8.68, 5.93, 32.22], [-2.15, 4.04, 30.31], [-5.38, 5.91, 30.23], [-0.74, 5.92, 29.62], [-8.44, 4.05, 29.26], [-5.98, 4.03, 28.62], [-3.45, 4.04, 28.09], [-2.02, 5.92, 27.16], [-8.93, 5.94, 27.39], [-6.34, 5.96, 26.78], [-0.35, 4.04, 26.55], [-5.62, 2.14, 58.27], [-9.88, 0.27, 57.77], [-7.49, 0.26, 56.71], [-4.13, 0.25, 57.39], [-2.36, 2.15, 57.11], [-10.67, 2.17, 56.19], [-8.3, 2.16, 55.01], [-4.74, 0.23, 54.91], [-0.84, 0.29, 54.55], [-3.08, 2.1, 54.49], [-7.81, 0.26, 52.37], [-2.68, 2.17, 52.02], [-5.97, 2.14, 51.97], [-1.02, 0.26, 51.97], [-9.89, 2.15, 51.53], [-7.82, 0.25, 49.74], [-5.91, 2.13, 49.3], [-0.96, 0.25, 49.3], [-4.25, 0.22, 49.24], [-9.9, 2.13, 48.89], [-3.04, 0.26, 47.13], [-7.01, 2.15, 47.02], [-1.71, 2.15, 46.29], [-9.6, 0.24, 45.39], [-7.02, 0.25, 45.35], [-4.49, 0.24, 44.99], [-3.06, 2.15, 43.91], [-9.85, 2.13, 43.54], [-7.22, 2.15, 43.42], [-1.55, 0.26, 43.01], [-4.21, 2.13, 41.59], [-9.32, 0.24, 41.17], [-6.69, 0.27, 41.06], [-2.69, 0.24, 40.68], [-1.26, 2.15, 39.6], [-9.51, 2.14, 39.24], [-6.93, 2.16, 39.2], [-4.04, 0.25, 38.3], [-9.52, 0.24, 37.57], [-2.71, 2.13, 37.46], [-6.63, 0.26, 35.7], [-1.51, 2.17, 35.35], [-4.79, 2.14, 35.29], [-10.62, 0.26, 35.29], [-8.71, 2.15, 34.86], [-6.64, 0.25, 33.06], [-4.73, 2.13, 32.62], [-10.56, 0.25, 32.62], [-3.07, 0.22, 32.57], [-8.72, 2.13, 32.22], [-2.17, 0.24, 30.31], [-5.44, 2.14, 30.24], [-0.78, 2.13, 29.62], [-8.5, 0.22, 29.27], [-6.03, 0.23, 28.69], [-3.5, 0.25, 28.08], [-2.05, 2.16, 27.16], [-8.98, 2.14, 27.38], [-6.38, 2.11, 26.79], [-0.44, 0.23, 26.58]], "relaxed_positions_A": [[-3.87, 5.85, 6.71], [-3.3, 2.39, 6.53], [-2.07, 0.11, 7.39], [-5.22, 0.0, 7.77], [-4.5, 3.89, 7.32], [-2.49, 6.04, 7.97], [-2.37, 1.84, 7.92], [-2.56, 4.23, 8.23], [-0.86, 1.93, 8.91], [-3.69, 6.45, 9.24], [-0.87, 6.17, 9.03], [-3.57, 1.91, 9.28], [-4.83, 4.07, 10.23], [-2.62, 3.93, 10.53], [-2.71, 0.22, 10.67], [-5.13, 2.15, 10.4], [-5.05, 5.93, 10.48], [-4.99, 0.29, 10.83], [-3.47, 5.86, 11.72], [-0.99, 2.4, 11.78], [-3.66, 2.33, 11.88], [-0.77, 5.86, 12.0], [-2.24, 0.26, 12.98], [-5.33, 0.04, 13.19], [-5.29, 3.84, 13.19], [-2.33, 5.91, 13.19], [-2.36, 2.12, 13.19], [-2.2, 4.06, 13.4], [-0.81, 2.07, 14.38], [-3.68, 6.17, 14.46], [-0.98, 6.17, 14.59], [-3.5, 2.07, 14.68], [-4.89, 4.06, 15.65], [-2.59, 3.84, 15.87], [-2.63, 0.04, 15.87], [-5.06, 2.12, 15.87], [-5.02, 5.91, 15.87], [-4.93, 0.26, 16.08], [-3.46, 5.86, 17.05], [-1.02, 2.37, 17.14], [-3.71, 2.37, 17.27], [-0.77, 5.86, 17.35], [-2.24, 0.26, 18.33], [-5.33, 0.04, 18.54], [-5.29, 3.84, 18.54], [-2.33, 5.91, 18.54], [-2.36, 2.12, 18.54], [-2.2, 4.06, 18.76], [-0.85, 2.07, 19.78], [-3.68, 6.15, 19.79], [-0.98, 6.16, 19.96], [-3.56, 2.07, 19.97], [-4.93, 4.08, 20.99], [-2.68, 3.95, 21.12], [-2.73, 0.15, 21.17], [-5.09, 2.1, 21.3], [-5.06, 5.97, 21.3], [-4.92, 0.26, 21.4], [-3.47, 5.76, 22.33], [-0.79, 2.18, 22.72], [-3.67, 2.46, 22.51], [-0.65, 5.94, 22.84], [-2.54, 0.26, 23.56], [-4.28, 0.26, 25.07], [-5.35, 3.98, 23.96], [-2.28, 5.89, 23.65], [-2.34, 2.2, 23.66], [-2.0, 4.05, 23.86], [-3.05, 6.04, 25.26], [-3.06, 2.04, 25.29], [-9.26, 5.85, 6.71], [-8.69, 2.39, 6.53], [-7.46, 0.11, 7.39], [-10.6, 0.0, 7.77], [-9.89, 3.89, 7.32], [-7.88, 6.04, 7.97], [-7.76, 1.84, 7.92], [-7.94, 4.23, 8.23], [-6.25, 1.93, 8.91], [-9.08, 6.45, 9.24], [-6.26, 6.17, 9.03], [-8.95, 1.91, 9.28], [-10.22, 4.07, 10.23], [-8.01, 3.93, 10.53], [-8.09, 0.22, 10.67], [-10.52, 2.15, 10.4], [-10.44, 5.93, 10.48], [-10.37, 0.29, 10.83], [-8.86, 5.86, 11.72], [-6.38, 2.4, 11.78], [-9.05, 2.33, 11.88], [-6.16, 5.86, 12.0], [-7.62, 0.26, 12.98], [-10.71, 0.04, 13.19], [-10.68, 3.84, 13.19], [-7.72, 5.91, 13.19], [-7.75, 2.12, 13.19], [-7.59, 4.06, 13.4], [-6.19, 2.07, 14.38], [-9.06, 6.17, 14.46], [-6.37, 6.17, 14.59], [-8.89, 2.07, 14.68], [-10.28, 4.06, 15.65], [-7.98, 3.84, 15.87], [-8.02, 0.04, 15.87], [-10.45, 2.12, 15.87], [-10.41, 5.91, 15.87], [-10.32, 0.26, 16.08], [-8.85, 5.86, 17.05], [-6.41, 2.37, 17.14], [-9.1, 2.37, 17.27], [-6.16, 5.86, 17.35], [-7.62, 0.26, 18.33], [-10.71, 0.04, 18.54], [-10.68, 3.84, 18.54], [-7.72, 5.91, 18.54], [-7.75, 2.12, 18.54], [-7.59, 4.06, 18.76], [-6.26, 2.08, 19.81], [-9.07, 6.13, 19.78], [-6.38, 6.16, 19.98], [-8.95, 2.11, 19.94], [-10.3, 4.07, 21.05], [-8.02, 3.92, 21.09], [-8.02, 0.13, 21.18], [-10.44, 2.1, 21.23], [-10.41, 5.97, 21.23], [-10.22, 0.25, 21.36], [-8.78, 5.8, 22.3], [-6.24, 2.37, 22.79], [-8.95, 2.37, 22.44], [-6.09, 5.72, 22.9], [-7.81, 0.23, 23.61], [-10.15, 0.23, 24.12], [-10.56, 4.03, 23.84], [-7.74, 5.9, 23.79], [-7.81, 2.14, 23.8], [-7.49, 4.03, 24.23], [-9.1, 6.06, 25.0], [-9.1, 1.98, 25.08], [-5.72, 5.93, 58.35], [-9.97, 4.06, 57.85], [-7.58, 4.05, 56.79], [-4.22, 4.04, 57.47], [-2.45, 5.94, 57.19], [-10.76, 5.96, 56.27], [-8.39, 5.95, 55.09], [-4.84, 4.02, 54.99], [-0.93, 4.08, 54.63], [-3.18, 5.89, 54.57], [-7.91, 4.05, 52.46], [-2.78, 5.96, 52.1], [-6.07, 5.93, 52.05], [-1.12, 4.05, 52.05], [-9.98, 5.94, 51.62], [-7.91, 4.04, 49.82], [-6.0, 5.92, 49.38], [-1.05, 4.04, 49.38], [-4.34, 4.01, 49.32], [-9.99, 5.92, 48.98], [-3.13, 4.05, 47.21], [-7.1, 5.94, 47.1], [-1.8, 5.94, 46.37], [-9.7, 4.03, 45.48], [-7.12, 4.04, 45.44], [-4.59, 4.03, 45.08], [-3.16, 5.94, 43.99], [-9.94, 5.92, 43.62], [-7.31, 5.94, 43.5], [-1.64, 4.05, 43.09], [-4.3, 5.92, 41.67], [-9.41, 4.03, 41.25], [-6.79, 4.06, 41.14], [-2.79, 4.03, 40.77], [-1.36, 5.94, 39.69], [-9.6, 5.93, 39.32], [-7.02, 5.95, 39.28], [-4.14, 4.04, 38.38], [-9.62, 4.03, 37.65], [-2.8, 5.92, 37.55], [-6.73, 4.05, 35.78], [-1.6, 5.96, 35.43], [-4.89, 5.93, 35.37], [-10.71, 4.05, 35.38], [-8.8, 5.94, 34.94], [-6.74, 4.04, 33.15], [-4.82, 5.92, 32.71], [-10.65, 4.04, 32.71], [-3.16, 4.01, 32.65], [-8.81, 5.92, 32.3], [-2.67, 4.06, 30.25], [-5.21, 5.89, 30.24], [-0.96, 5.81, 29.63], [-8.53, 4.04, 29.39], [-6.12, 4.03, 28.7], [-3.61, 4.04, 27.92], [-2.08, 5.9, 27.17], [-9.02, 5.93, 27.44], [-6.46, 5.94, 26.86], [-0.4, 4.03, 26.55], [-5.75, 2.14, 58.35], [-10.01, 0.26, 57.85], [-7.62, 0.25, 56.79], [-4.26, 0.24, 57.47], [-2.49, 2.14, 57.19], [-10.8, 2.17, 56.27], [-8.43, 2.16, 55.09], [-4.87, 0.22, 54.99], [-0.97, 0.28, 54.63], [-3.21, 2.1, 54.57], [-7.94, 0.25, 52.46], [-2.81, 2.17, 52.1], [-6.1, 2.14, 52.05], [-1.15, 0.26, 52.05], [-10.02, 2.14, 51.62], [-7.95, 0.24, 49.82], [-6.04, 2.12, 49.38], [-1.09, 0.24, 49.38], [-4.38, 0.21, 49.32], [-10.03, 2.12, 48.98], [-3.17, 0.26, 47.21], [-7.14, 2.14, 47.1], [-1.84, 2.14, 46.37], [-9.73, 0.23, 45.48], [-7.15, 0.24, 45.44], [-4.62, 0.24, 45.08], [-3.19, 2.15, 43.99], [-9.98, 2.12, 43.62], [-7.35, 2.15, 43.5], [-1.68, 0.25, 43.09], [-4.34, 2.13, 41.67], [-9.45, 0.23, 41.25], [-6.82, 0.27, 41.14], [-2.82, 0.24, 40.77], [-1.39, 2.15, 39.69], [-9.64, 2.13, 39.32], [-7.06, 2.15, 39.28], [-4.17, 0.24, 38.38], [-9.65, 0.24, 37.65], [-2.84, 2.13, 37.55], [-6.76, 0.25, 35.78], [-1.64, 2.17, 35.43], [-4.92, 2.14, 35.37], [-10.75, 0.26, 35.38], [-8.84, 2.14, 34.94], [-6.77, 0.24, 33.15], [-4.86, 2.12, 32.71], [-10.69, 0.24, 32.71], [-3.2, 0.21, 32.65], [-8.85, 2.12, 32.3], [-1.74, 0.24, 30.74], [-5.27, 2.15, 30.24], [-0.99, 2.25, 29.64], [-8.55, 0.22, 29.37], [-6.07, 0.23, 28.77], [-3.7, 0.24, 27.73], [-2.1, 2.16, 27.19], [-9.07, 2.13, 27.42], [-6.5, 2.14, 26.88], [-0.49, 0.22, 26.63]], "largest_force_eV_per_A": 0.067}, "notes_on_the_results": {"warnings": ["BiAlO₃'s bare levels, and so the dipole, are those of its partly filled plane, and may be far from a real surface's. So may the line-up, where the crystals hardly bond.", "The joined cell has rearranged, moving an atom of Bi in BiAlO₃ by 1.6 Å, and another search could end elsewhere.", "Alone, the slab of BiAlO₃ has rearranged, moving an atom of O by 2.7 Å. Its bare levels are that slab's, and the work is measured against it.", "The method joins the film to the table's slab again only where under 0.5 J/m² of work is left, so this joined cell is the search's own, and may not be the lowest. A lower one would have a higher work, and could have another line-up and dipole.", "The comparison with measurements had each search's own bare slabs and joined cell, so it doesn't test a work that is found this way.", "The comparison with measurements had no search of the whole zone, and took every spin–orbit shift from r²SCAN, so it doesn't test how the edges of BiAlO₃ and Bi₂In₄S₉ are found here."], "why_null": "Values of work_of_separation_J_per_m2 that aren't known to be sound are left out."}, "run_times": ["structure search with the learned potential PET-MAD and D3 (260 atoms): 1,966 s on 16 vCPUs (AMD EPYC).", "r²SCAN+rVV10 potentials and edges of a bulk crystal in our DFT code, 2 runs (10 to 30 atoms): 5 to 28 s each on 16 vCPUs (AMD EPYC).", "HSE06 band edges of a bulk crystal in our DFT code (10 atoms): 10 s on 16 vCPUs (AMD EPYC).", "HSE06 band edges of a bulk crystal in our DFT code (30 atoms): 12 s on 60 vCPUs (AMD EPYC).", "r²SCAN+rVV10 relaxation of a slab in our DFT code, 7 runs (120 to 260 atoms): 86 to 2,331 s each on 16 vCPUs (AMD EPYC, Intel Xeon).", "r²SCAN+rVV10 single point of a slab in our DFT code, 3 runs (260 atoms): 198 to 326 s each on 60 vCPUs (Intel Xeon).", "r²SCAN+rVV10 single point of a slab in our DFT code, 4 runs (120 to 140 atoms): 80 to 345 s each on 16 vCPUs (AMD EPYC, Intel Xeon).", "r²SCAN+rVV10 single point of the table's slab in our DFT code (140 atoms): 105 s on 16 vCPUs (Intel Xeon).", "HSE06 band edges of BiAlO₃, at listed points and over the zone, in our DFT code (10 atoms): 27 s on 16 vCPUs (AMD EPYC).", "HSE06 band edges of BiAlO₃ over the zone, without and with spin–orbit coupling, each started from r²SCAN, in our DFT code (10 atoms): 549 s on 16 vCPUs (Intel Xeon).", "HSE06 band edges of Bi₂In₄S₉, at listed points and over the zone, in our DFT code (30 atoms): 33 s on 16 vCPUs (AMD EPYC).", "HSE06 band edges of Bi₂In₄S₉ over the zone, without and with spin–orbit coupling, each started from r²SCAN, in our DFT code (30 atoms): 1,197 s on 16 vCPUs (Intel Xeon)."]}